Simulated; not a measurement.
{"series": "Wet etching by water, helped by H₃PO₄, with 3 further water molecules: MH₃–M′H₃", "what_changes": "the elements M and M′", "about": "These values are gathered from the members' own records, and the series may have further members that aren't given here. A pair of members is compared in the methods that have both. The methods disagree on it if two put it in opposite orders, each by more than any stated margin, and it's otherwise too close to tell if one is within that margin. Signs are counted likewise. A percentage is null where the mean size is within the margin. Agreement between methods doesn't show that they're right.", "quantities": [{"quantity": "the free-energy barrier at 25 °C, in kJ/mol, as the largest rise from the separate reactants, their complex or an intermediate", "methods_and_checks": ["Each cluster is a free molecule, whose name gives the bond that breaks after a dash, or as atoms 1 and 2 of its SMILES, and one step's rate isn't a film's etch rate. The functionals' values are def2-TZVPD single points by PySCF 2.15.1, in SMD water unless another continuum is named, on B3LYP-D4's structures, which a learned potential proposed, and with B3LYP-D4's vibrations. Any CCSD(T) is Psi4 1.11's DLPNO, with MP2's correction to the basis limit and ωB97M-V's solvation. The separate reactants are the cluster alone, and the etchant with its waters, each at 1 mol/L but for water, which is pure. Every method's barrier is along the path whose top is the lowest found by ωB97M-V, though it may start from a minimum beside that path, and every method's highest free energy is on that same path, which needn't be the lowest by the other methods. These calculations missed their check against measurements. ωB97M-V's barriers are 13 kJ/mol (17%) off on average for molecules in water, and order 49 of 53 clearly different pairs rightly, but its differences are about as far off as the measured ones are large. Against films' etch rates it's 27 kJ/mol (30%) off for Si, Ge and their compounds, and 44 (54%) too low for metals' oxides. It orders only 24 of 35 clear pairs of films rightly, and wrongly makes nitride faster than silica in dilute HF, and Ge slower than Si in H₂O₂.", "Water's own path also runs in such a bath, so a barrier above water's doesn't mean that this etchant slows the step."], "members": [{"member": "SiH₃–SiH₃", "note": "Direct.", "ωB97M-V": 143.2, "PBE0-D3(BJ)": 138.1, "r²SCAN-D4": 138.4, "LC-ωPBE-D3(BJ)": 153.6, "ωB97M-V in C-PCM": 151.4}, {"member": "SiH₃–GeH₃", "note": "Direct.", "ωB97M-V": 120.1, "PBE0-D3(BJ)": 116.5, "r²SCAN-D4": 115.5, "LC-ωPBE-D3(BJ)": 133.2, "ωB97M-V in C-PCM": 127.9}, {"member": "GeH₃–SiH₃", "note": "Direct.", "ωB97M-V": 194.0, "PBE0-D3(BJ)": 185.2, "r²SCAN-D4": 179.5, "LC-ωPBE-D3(BJ)": 198.1, "ωB97M-V in C-PCM": 203.8}, {"member": "GeH₃–GeH₃", "note": "Direct.", "ωB97M-V": 177.1, "PBE0-D3(BJ)": 171.3, "r²SCAN-D4": 169.2, "LC-ωPBE-D3(BJ)": 187.6, "ωB97M-V in C-PCM": 195.9}], "agreement": {"margin": 4.0, "all methods": {"on_each_member's_sign": {"agree": 4, "disagree": 0}, "on_each_pair's_order": {"agree": 6, "disagree": 0}}, "PBE0-D3(BJ) against ωB97M-V": {"on_each_member's_sign": {"agree": 4, "disagree": 0}, "on_each_pair's_order": {"agree": 6, "disagree": 0}, "mean_difference": -5.82, "mean_absolute_difference_as_percent_of_the_mean_size": 3.7, "mean_absolute_difference_in_changes_between_members_as_percent_of_their_mean_size": 6.4}, "r²SCAN-D4 against ωB97M-V": {"on_each_member's_sign": {"agree": 4, "disagree": 0}, "on_each_pair's_order": {"agree": 6, "disagree": 0}, "mean_difference": -7.95, "mean_absolute_difference_as_percent_of_the_mean_size": 5.0, "mean_absolute_difference_in_changes_between_members_as_percent_of_their_mean_size": 12.8}, "LC-ωPBE-D3(BJ) against ωB97M-V": {"on_each_member's_sign": {"agree": 4, "disagree": 0}, "on_each_pair's_order": {"agree": 6, "disagree": 0}, "mean_difference": 9.52, "mean_absolute_difference_as_percent_of_the_mean_size": 6.0, "mean_absolute_difference_in_changes_between_members_as_percent_of_their_mean_size": 10.6}, "ωB97M-V in C-PCM against ωB97M-V": {"on_each_member's_sign": {"agree": 4, "disagree": 0}, "on_each_pair's_order": {"agree": 6, "disagree": 0}, "mean_difference": 11.2, "mean_absolute_difference_as_percent_of_the_mean_size": 7.0, "mean_absolute_difference_in_changes_between_members_as_percent_of_their_mean_size": 13.5}}}, {"quantity": "the path's highest free energy above the separate reactants at 25 °C, in kJ/mol", "methods_and_checks": ["Each cluster is a free molecule, whose name gives the bond that breaks after a dash, or as atoms 1 and 2 of its SMILES, and one step's rate isn't a film's etch rate. The functionals' values are def2-TZVPD single points by PySCF 2.15.1, in SMD water unless another continuum is named, on B3LYP-D4's structures, which a learned potential proposed, and with B3LYP-D4's vibrations. Any CCSD(T) is Psi4 1.11's DLPNO, with MP2's correction to the basis limit and ωB97M-V's solvation. The separate reactants are the cluster alone, and the etchant with its waters, each at 1 mol/L but for water, which is pure. Every method's barrier is along the path whose top is the lowest found by ωB97M-V, though it may start from a minimum beside that path, and every method's highest free energy is on that same path, which needn't be the lowest by the other methods. These calculations missed their check against measurements. ωB97M-V's barriers are 13 kJ/mol (17%) off on average for molecules in water, and order 49 of 53 clearly different pairs rightly, but its differences are about as far off as the measured ones are large. Against films' etch rates it's 27 kJ/mol (30%) off for Si, Ge and their compounds, and 44 (54%) too low for metals' oxides. It orders only 24 of 35 clear pairs of films rightly, and wrongly makes nitride faster than silica in dilute HF, and Ge slower than Si in H₂O₂.", "Water's own path also runs in such a bath, so a barrier above water's doesn't mean that this etchant slows the step."], "members": [{"member": "SiH₃–SiH₃", "ωB97M-V": 143.2, "PBE0-D3(BJ)": 138.1, "r²SCAN-D4": 138.4, "LC-ωPBE-D3(BJ)": 153.6, "ωB97M-V in C-PCM": 151.4}, {"member": "SiH₃–GeH₃", "ωB97M-V": 120.1, "PBE0-D3(BJ)": 116.5, "r²SCAN-D4": 115.5, "LC-ωPBE-D3(BJ)": 133.2, "ωB97M-V in C-PCM": 127.9}, {"member": "GeH₃–SiH₃", "ωB97M-V": 194.0, "PBE0-D3(BJ)": 185.2, "r²SCAN-D4": 179.5, "LC-ωPBE-D3(BJ)": 198.1, "ωB97M-V in C-PCM": 203.8}, {"member": "GeH₃–GeH₃", "ωB97M-V": 177.1, "PBE0-D3(BJ)": 171.3, "r²SCAN-D4": 169.2, "LC-ωPBE-D3(BJ)": 187.6, "ωB97M-V in C-PCM": 195.9}], "agreement": {"margin": 4.0, "all methods": {"on_each_member's_sign": {"agree": 4, "disagree": 0}, "on_each_pair's_order": {"agree": 6, "disagree": 0}}, "PBE0-D3(BJ) against ωB97M-V": {"on_each_member's_sign": {"agree": 4, "disagree": 0}, "on_each_pair's_order": {"agree": 6, "disagree": 0}, "mean_difference": -5.82, "mean_absolute_difference_as_percent_of_the_mean_size": 3.7, "mean_absolute_difference_in_changes_between_members_as_percent_of_their_mean_size": 6.4}, "r²SCAN-D4 against ωB97M-V": {"on_each_member's_sign": {"agree": 4, "disagree": 0}, "on_each_pair's_order": {"agree": 6, "disagree": 0}, "mean_difference": -7.95, "mean_absolute_difference_as_percent_of_the_mean_size": 5.0, "mean_absolute_difference_in_changes_between_members_as_percent_of_their_mean_size": 12.8}, "LC-ωPBE-D3(BJ) against ωB97M-V": {"on_each_member's_sign": {"agree": 4, "disagree": 0}, "on_each_pair's_order": {"agree": 6, "disagree": 0}, "mean_difference": 9.52, "mean_absolute_difference_as_percent_of_the_mean_size": 6.0, "mean_absolute_difference_in_changes_between_members_as_percent_of_their_mean_size": 10.6}, "ωB97M-V in C-PCM against ωB97M-V": {"on_each_member's_sign": {"agree": 4, "disagree": 0}, "on_each_pair's_order": {"agree": 6, "disagree": 0}, "mean_difference": 11.2, "mean_absolute_difference_as_percent_of_the_mean_size": 7.0, "mean_absolute_difference_in_changes_between_members_as_percent_of_their_mean_size": 13.5}}}]}